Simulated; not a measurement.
{"material": "amorphous Si₈₃Sc₉Ti₈ oxynitride with 9% N", "family": "silicate, aluminate and oxynitride glasses", "design": {"Al": 0, "Mg": 0, "Sr": 0, "La": 0, "Y": 0, "Sc": 9, "Ta": 0, "Ti": 8, "nitrogen": 9}, "nominal_atomic_percent": {"Si": 28.91, "Sc": 3.13, "Ti": 2.79, "O": 59.3, "N": 5.87}, "method": "One small cell of this glass, which a learned potential quenched from the melt. r²SCAN in the DFT code relaxed the atoms without spin, in a cell whose volume the potential had set, and HSE06 was run on the result. A gap lies between a cell's highest filled and lowest empty levels at Γ, so tail and defect states count. The formation energy is from the elements' crystals and O₂ and N₂ molecules, with no correction. The quench is many orders of magnitude faster than any real melt's, and the glass has no hydrogen or pores, so a deposited film may be denser or lighter. This composition may crystallise, unmix or lose nitrogen when it is really melted.", "check_against_measurements": "None of these values has been checked against measurements.", "atoms_in_the_cell": {"N": 5, "O": 47, "Sc": 3, "Si": 23, "Ti": 2}, "shows_crystalline_order": false, "formation_energy_ev_per_atom": -2.791, "r2scan_gap_ev": 3.168, "hse06_gap_ev": 4.47, "relaxation": {"converged": true, "steps": 6, "energy_change_ev": -0.128, "largest_force_left_ev_per_angstrom": 0.051}, "structure_from_the_learned_potential": {"cubic_cell_side_angstrom": 10.5, "positions_angstrom": {"N": [[0.272, 0.008, 1.412], [2.79, 5.548, 9.286], [4.424, 0.184, 9.608], [2.947, 1.6, 5.794], [0.316, 6.95, 8.288]], "O": [[8.715, 10.279, 3.365], [4.639, 7.846, 5.935], [5.545, 5.843, 9.877], [4.113, 7.959, 9.551], [6.914, 6.558, 1.544], [9.152, 9.07, 8.625], [6.294, 0.232, 2.671], [0.604, 9.445, 6.678], [5.069, 1.565, 7.442], [1.978, 7.398, 5.995], [3.403, 7.351, 3.733], [7.626, 4.452, 0.384], [9.791, 2.769, 6.868], [5.088, 2.038, 0.996], [9.796, 2.286, 9.437], [8.076, 3.462, 4.89], [1.735, 5.617, 2.735], [7.046, 0.891, 8.909], [6.321, 2.894, 3.124], [0.155, 4.067, 4.794], [2.976, 9.688, 4.91], [5.385, 3.154, 5.485], [1.721, 8.202, 1.972], [1.237, 3.941, 8.285], [0.131, 5.048, 10.305], [2.677, 1.105, 0.981], [3.045, 9.544, 7.746], [8.267, 10.014, 0.712], [9.766, 7.461, 5.777], [8.845, 1.896, 1.661], [0.866, 2.82, 1.859], [1.978, 9.376, 10.133], [8.172, 6.767, 9.624], [3.675, 3.803, 7.249], [7.187, 7.328, 6.6], [4.213, 1.323, 3.436], [8.863, 5.214, 6.548], [7.041, 1.117, 5.013], [1.684, 0.956, 3.462], [3.377, 2.814, 9.657], [3.664, 6.518, 1.204], [5.896, 9.537, 7.442], [9.461, 4.705, 2.362], [6.666, 9.139, 4.838], [7.882, 6.208, 4.298], [10.29, 7.997, 0.255], [1.253, 1.352, 8.036]], "Sc": [[9.39, 3.547, 0.572], [8.739, 0.283, 9.513], [7.511, 5.143, 2.716]], "Si": [[3.237, 8.05, 5.172], [9.377, 3.897, 5.781], [6.107, 8.48, 6.232], [9.079, 0.31, 1.832], [2.946, 3.972, 8.652], [3.375, 9.358, 9.325], [7.065, 5.96, 0.047], [6.703, 2.657, 4.728], [3.015, 0.765, 4.335], [3.896, 1.528, 0.014], [4.24, 2.495, 6.451], [1.36, 1.246, 1.896], [0.54, 7.801, 6.723], [9.511, 7.681, 9.335], [7.218, 10.364, 3.972], [5.485, 1.611, 2.477], [1.029, 5.616, 9.133], [4.048, 6.453, 10.12], [0.22, 2.564, 8.162], [5.654, 0.379, 8.351], [2.636, 6.926, 2.381], [8.386, 6.595, 5.763], [0.917, 9.013, 0.816]], "Ti": [[0.552, 4.296, 3.012], [1.959, 0.139, 6.857]]}}, "structure_relaxed_by_dft": {"cubic_cell_side_angstrom": 10.5, "positions_angstrom": {"N": [[0.26, 0.01, 1.414], [2.795, 5.536, 9.298], [4.415, 0.174, 9.626], [3.002, 1.556, 5.777], [0.326, 6.963, 8.29]], "O": [[8.733, 10.245, 3.358], [4.635, 7.851, 5.932], [5.55, 5.859, 9.896], [4.091, 7.952, 9.541], [6.942, 6.643, 1.51], [9.169, 9.087, 8.616], [6.358, 0.217, 2.63], [0.616, 9.454, 6.648], [5.054, 1.567, 7.474], [1.975, 7.388, 5.994], [3.41, 7.322, 3.728], [7.625, 4.494, 0.414], [9.789, 2.808, 6.876], [5.113, 2.023, 0.983], [9.822, 2.268, 9.438], [8.058, 3.476, 4.91], [1.712, 5.611, 2.734], [7.025, 0.906, 8.961], [6.336, 2.871, 3.118], [0.111, 4.119, 4.801], [2.95, 9.662, 4.915], [5.392, 3.14, 5.483], [1.716, 8.199, 1.981], [1.255, 3.953, 8.288], [0.098, 5.048, 10.274], [2.669, 1.13, 0.995], [3.023, 9.547, 7.759], [8.281, 9.939, 0.691], [9.76, 7.479, 5.792], [8.799, 1.848, 1.576], [0.825, 2.803, 1.903], [1.964, 9.364, 10.146], [8.179, 6.777, 9.591], [3.676, 3.792, 7.245], [7.184, 7.355, 6.629], [4.243, 1.261, 3.401], [8.842, 5.241, 6.584], [7.052, 1.102, 4.991], [1.703, 0.927, 3.463], [3.404, 2.823, 9.671], [3.646, 6.517, 1.202], [5.893, 9.555, 7.441], [9.467, 4.708, 2.359], [6.663, 9.121, 4.829], [7.879, 6.237, 4.326], [10.291, 7.99, 0.255], [1.272, 1.372, 7.988]], "Sc": [[9.361, 3.518, 0.568], [8.734, 0.285, 9.521], [7.544, 5.266, 2.69]], "Si": [[3.228, 8.033, 5.165], [9.343, 3.929, 5.798], [6.098, 8.493, 6.235], [9.055, 0.267, 1.814], [2.956, 3.97, 8.652], [3.359, 9.36, 9.345], [7.087, 5.993, 0.032], [6.709, 2.643, 4.713], [3.046, 0.732, 4.326], [3.895, 1.527, 0.03], [4.25, 2.485, 6.452], [1.344, 1.242, 1.912], [0.546, 7.81, 6.723], [9.512, 7.7, 9.334], [7.235, 10.343, 3.962], [5.521, 1.583, 2.461], [1.026, 5.615, 9.131], [4.051, 6.452, 10.124], [0.232, 2.584, 8.161], [5.659, 0.38, 8.373], [2.611, 6.913, 2.384], [8.379, 6.618, 5.796], [0.901, 9.009, 0.833]], "Ti": [[0.527, 4.293, 3.034], [1.969, 0.133, 6.846]]}}, "run_times": ["a learned potential's quench at 7 K/ps in LAMMPS, 4 melts to a run, 4 runs (399 to 402 atoms): 4,690 to 5,491 s each on 4 vCPUs (AMD EPYC).", "a learned potential's quench of 6 small cells in LAMMPS (80 atoms): 291 s on 4 vCPUs (AMD EPYC).", "r²SCAN relaxation, 6 runs (78 to 80 atoms): 24 to 93 s each on 16 vCPUs (AMD EPYC, Intel Xeon).", "r²SCAN single point, 6 runs (78 to 80 atoms): 6 to 18 s each on 16 vCPUs (AMD EPYC, Intel Xeon).", "HSE06 single point, 6 runs (78 to 80 atoms): 13 to 29 s each on 16 vCPUs (AMD EPYC, Intel Xeon)."]}